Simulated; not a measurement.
{"formula": "Ba6ZnRu2O12", "space_group": "C2/m", "property": "altermagnetism and spin splitting", "method": {"name": "r²SCAN", "program": "dft", "known_error": "Its classing of a given order agreed with a second analysis for all 137 antiferromagnets in our tests, so it is as sure as the calculated order and structure."}, "notes": ["These values belong to the calculated collinear order, which may well not be the real one, and another order would have others.", "In the calculated order, spins are opposed in all of the Ru–Ru pairs at 4.04 Å and in none at 5.77 Å. The real crystal's pattern can be another.", "The remaining notes are on the crystal's structure and ground state.", "r²SCAN can choose the wrong magnetic order, or give one to a crystal that really has none."], "caution": "The crystal's structure or ground state is in some doubt; see the notes after the results.", "structure": {"cell": {"a": 17.32, "b": 5.772, "c": 7.17, "beta": 113.69}, "sites": [["Ba", "4i", 0.1146, 0, 0.7084], ["Ba", "4i", 0.2102, 0, 0.2874], ["Ba", "4i", 0.4523, 0, 0.7168], ["Zn", "2a", 0, 0, 0], ["Ru", "4i", 0.3319, 0, 0.0011], ["O", "4e", 0.25, 0.25, 0], ["O", "4i", 0.0513, 0, 0.3056], ["O", "4i", 0.2804, 0, 0.6978], ["O", "4i", 0.3807, 0, 0.304], ["O", "8j", 0.0904, 0.2678, 0.9992]], "relaxed_in": "r²SCAN", "starting_structure": "a guess, made by putting other elements into another crystal's structure, and relaxing or resizing it with learned potentials"}, "values": {"is_altermagnet": false, "largest_spin_moment_within_a_sphere_μB": 1.44}, "ground_state": {"method": "r²SCAN", "program": "dft", "energy_above_hull_meV_per_atom": 0, "magnetic_order": "antiferromagnetic"}, "notes_on_the_results": {"notes": ["It isn't an altermagnet, since an inversion takes one spin's atoms to the other's, which makes the two spins' bands the same at every k-point. None of the orders that were searched is one.", "The remaining notes are on the crystal's structure and ground state.", "Without a U, the gap in r²SCAN of a compound with moments on an open d shell can be several times too narrow.", "The ground state leaves out spin–orbit coupling, which is strong on Ru, and can change or remove the moments, and with them the order and any gap."]}}